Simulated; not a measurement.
{"material": "Fm-3m PbSe(110) on R-3m RbErS₂(10-14)", "family": "junctions of semiconductors and insulators", "design": {"substrate": "RbErS2", "film": "PbSe", "fit": 1}, "method": "One abrupt interface between two stoichiometric slabs in vacuum, at 0 K, with the film strained to the substrate. Indices are on the axes of each space group's standard setting. Each crystal was relaxed beforehand in r²SCAN+rVV10 in VASP. The learned potential PET-MAD ranked its faces and endings, and with D3 chose the arrangement, and but for magnetic metals and some other magnets set the film's thinning and inner displacements and each slab's far face, which DFT holds as they are. r²SCAN+rVV10 in our DFT code (PAW, 480 eV, dipole correction) relaxed up to 6 Å on each side of the interface, and the same atoms of each slab alone, for up to three pairs of endings. The values are those of the pair with the highest work of separation less the cost of its two cuts, which is the potential's less what the bare slabs gain in DFT. Band edges are those of the unstrained bulk crystals in HSE06, plus any spin–orbit shift, lined up by the atoms' potentials in each slab's middle, and followed to the interface along any field there. The spin–orbit shifts of PbSe are HSE06's own, on that build. They're how far the whole zone's edges move, against the mean potential, when the coupling is turned on. The spin–orbit shifts of RbErS₂ are from r²SCAN in VASP.", "check_against_measurements": {"summary": "The valence offsets were compared with published measurements on 103 pairs, whatever face was measured, and the conduction offsets on 40, many of them derived from measured gaps. They were 0.91 and 0.93 eV off (root mean square). Half of the valence offsets were within 0.38 eV, but 19 missed by over 1 eV, and the worst by 3.9 eV. Sorted afterwards, those with a face that is said to be made neutral by a partly filled plane, or with a warning of a field, did no better than predicting no change, and those with a gap of over 6 eV were about 1.2 eV off. The work and the dipole are unchecked. About a fifth of the library was added after this comparison: most of its magnets, ordered alloys and semimetals, every crystal of over 24 atoms, and those with Pr, Nd or a noble gas.", "properties": {"valence offset": {"bar": "missed, with a mean error in a change of 0.92 eV, against a bar of 0.35 and 1.76 for predicting no change", "least_change_taken_as_resolved": "0.95 eV"}, "conduction offset": {"bar": "missed, with a mean error in a change of 0.70 eV, against a bar of 0.35 and 1.42 for predicting no change", "least_change_taken_as_resolved": "0.95 eV"}}}, "known_limit": "Where our DFT code holds a lanthanide's 4f shell in the core, it uses pslibrary's PAW files with an added f projector. That projector was set by agreement with VASP, so a repeat in VASP isn't wholly independent. Our DFT code often warns that a k-mesh, which is shifted off Γ, lacks the crystal's symmetry. For 107 bulk crystals with that warning, the HSE06 gaps were within 0.1 eV of VASP's. Its effect on the slabs is untested.", "warnings": ["The 4f electrons of Er are held in the core, as for a trivalent atom, by pslibrary's PAW files with an added f projector that was set by agreement with VASP.", "Nothing tests how far the two crystals would react in time, or whether this interface could be grown. Other faces, endings or oxygen contents can give very different values."], "caution": "Some of these results are doubtful; see the notes after them.", "substrate": {"formula": "RbErS2", "space_group": "R-3m", "lattice_lengths_A": [3.999, 3.999, 22.825], "face": "(10-14)", "cells_in_the_ending": 1, "outer_planes_before_relaxing": "RbErS, S at 0.5 Å, RbErS at 3.1 Å", "on_the_relaxed_bare_face": "each element's outermost atom lies at a depth of 0.0 Å for Rb, 0.1 Å for S and 0.5 Å for Er", "hse06_gap_eV": 3.16, "r2scan_rvv10_gap_without_spin_orbit_coupling_eV": 2.63, "spin_orbit_coupling_included": true, "bare_ionisation_energy_eV": 5.12, "bare_electron_affinity_eV": 1.96}, "film": {"formula": "PbSe", "space_group": "Fm-3m", "lattice_lengths_A": [6.145, 6.145, 6.145], "face": "(110)", "cells_in_the_ending": 1, "outer_planes_before_relaxing": "PbSe, PbSe at 2.2 Å", "on_the_relaxed_bare_face": "each element's outermost atom lies at a depth of 0.0 Å for Se and 0.1 Å for Pb", "note": "The lattice lengths are the unstrained crystal's, and the bare levels the strained film's.", "hse06_gap_eV": 0.15, "r2scan_rvv10_gap_without_spin_orbit_coupling_eV": 0.57, "spin_orbit_coupling_included": true, "bare_ionisation_energy_eV": 4.66, "bare_electron_affinity_eV": 4.51}, "fit": "4 cells of PbSe(110) on 3 of RbErS₂(10-14), with [1-10] along [20-2-1], in 106.8 Å² and 172 atoms; the film is strained by +2.4% and −2.4% in the plane and −0.5% along its normal", "values": {"valence_offset_eV": 1.34, "conduction_offset_eV": -1.67, "work_of_separation_J_per_m2": 0.47, "shortest_distance_across_A": 2.92, "interface_dipole_eV": 0.88, "alignment": "straddling (type I), with the lower conduction edge in PbSe and the higher valence edge in PbSe"}, "standard_errors": {}, "definitions": {"valence_offset_eV": "The film's valence edge less the substrate's.", "conduction_offset_eV": "The film's conduction edge less the substrate's.", "work_of_separation_J_per_m2": "The energy to part the interface into two relaxed slabs, with the film still strained.", "shortest_distance_across_A": "The shortest distance between an atom of the substrate and one of the film.", "interface_dipole_eV": "How far joining raises the film's levels against the substrate's, from where a common vacuum level puts them."}, "search": ["the learned potential PET-MAD, with D3's dispersion, relaxed 32 placings, and has a work of separation of 0.46 J/m² for this one", "RbErS₂ ends, before relaxing and in one cell of its face, in RbErS, S at 0.5 Å, RbErS at 3.1 Å", "PbSe ends, before relaxing and in one cell of its face, in PbSe, PbSe at 2.2 Å", "the potential has no spin, and was given Y in place of Er"], "other_endings": [], "bonding": "shortest distance across 2.92 Å (Pb–S, the film's atom first); contacts within 1.17 times their covalent radii and 0.7 Å of both atoms' shortest: Pb–S 0.9 per nm² at 2.92 Å, Se–Er 1.9 per nm² at 2.97–3.12 Å, Se–Rb 1.9 per nm² at 3.29–3.37 Å, Pb–Rb 1.9 per nm² at 3.39–3.62 Å, Pb–Er 1.9 per nm² at 3.56–3.73 Å", "structure": {"cell_A": [[0.0, 8.9, 0.0], [-11.998, 0.0, 0.0], [0.0, 0.0, 56.0]], "symbols": "S Rb Er S S Rb Er S S Rb Er S S Rb Er S S Rb Er S S Rb Er S S Rb Er S S Rb Er S S Rb Er S S Rb Er S S Rb Er S S Rb Er S S Rb Er S S Rb Er S S Rb Er S S Rb Er S S Rb Er S S Rb Er S S Rb Er S S Rb Er S S Rb Er S Pb Se Pb Se Pb Se Pb Se Pb Se Pb Se Pb Se Pb Se Pb Se Pb Se Pb Se Pb Se Pb Se Pb Se Pb Se Pb Se Pb Se Pb Se Pb Se Pb Se Pb Se Pb Se Pb Se Pb Se Pb Se Pb Se Pb Se Pb Se Pb Se Pb Se Pb Se Pb Se Pb Se Pb Se Pb Se Pb Se Pb Se Pb Se Pb Se Pb Se Pb Se Pb Se Pb Se Pb Se", "substrate_atoms": 84, "positions_from_the_learned_potential_A": [[-6.0, 0.62, 6.75], [-3.99, 6.87, 6.7], [-4.0, 2.35, 7.19], [-6.0, 4.27, 7.18], [-8.0, 2.45, 9.84], [-6.0, 8.73, 9.93], [-6.0, 4.36, 9.94], [-4.0, 6.2, 10.15], [-6.0, 4.31, 12.73], [-4.0, 1.71, 12.96], [-4.0, 6.16, 12.96], [-6.0, 8.01, 13.19], [-8.0, 6.11, 15.69], [-6.0, 3.51, 15.92], [-6.0, 7.96, 15.92], [-4.0, 0.91, 16.15], [-6.0, 7.91, 18.65], [-4.0, 5.31, 18.88], [-4.0, 0.86, 18.88], [-6.0, 2.7, 19.11], [-7.98, 0.8, 21.7], [-5.99, 7.14, 22.04], [-6.0, 2.68, 21.94], [-4.03, 4.55, 22.12], [-5.97, 2.67, 24.77], [-8.04, 0.14, 25.07], [-8.07, 4.45, 25.02], [-5.95, 6.22, 25.53], [-2.0, 0.62, 6.75], [-11.99, 6.87, 6.7], [-0.0, 2.35, 7.19], [-2.0, 4.27, 7.18], [-4.0, 2.45, 9.84], [-2.0, 8.73, 9.93], [-2.0, 4.36, 9.94], [-0.0, 6.2, 10.15], [-2.0, 4.31, 12.73], [-0.0, 1.71, 12.96], [-0.0, 6.16, 12.96], [-2.0, 8.01, 13.19], [-4.0, 6.11, 15.69], [-2.0, 3.51, 15.92], [-2.0, 7.96, 15.92], [-0.0, 0.91, 16.15], [-2.0, 7.91, 18.65], [-0.0, 5.31, 18.88], [-0.0, 0.86, 18.88], [-2.0, 2.7, 19.11], [-4.02, 0.81, 21.68], [-2.03, 7.13, 21.77], [-2.03, 2.66, 21.83], [-11.98, 4.56, 21.93], [-1.94, 2.66, 24.52], [-3.88, 0.14, 24.96], [-3.85, 4.53, 24.88], [-1.95, 6.37, 24.85], [-10.0, 0.62, 6.75], [-7.99, 6.87, 6.7], [-8.0, 2.35, 7.19], [-10.0, 4.27, 7.18], [-12.0, 2.45, 9.84], [-10.0, 8.73, 9.93], [-10.0, 4.36, 9.94], [-8.0, 6.2, 10.15], [-10.0, 4.31, 12.73], [-8.0, 1.71, 12.96], [-8.0, 6.16, 12.96], [-10.0, 8.01, 13.19], [-12.0, 6.11, 15.69], [-10.0, 3.51, 15.92], [-10.0, 7.96, 15.92], [-8.0, 0.91, 16.15], [-10.0, 7.91, 18.65], [-8.0, 5.31, 18.88], [-8.0, 0.86, 18.88], [-10.0, 2.7, 19.11], [-12.0, 0.8, 21.64], [-9.98, 7.16, 21.94], [-9.98, 2.66, 21.87], [-8.0, 4.57, 22.24], [-10.08, 2.65, 24.62], [-0.12, 0.15, 24.77], [-0.06, 4.57, 24.55], [-10.12, 6.32, 25.27], [-5.62, 8.1, 49.25], [-2.62, 8.1, 49.3], [-2.62, 1.42, 47.4], [-5.62, 1.42, 47.36], [-5.62, 8.1, 45.0], [-2.62, 8.1, 45.0], [-2.62, 1.42, 42.95], [-5.62, 1.42, 42.95], [-5.62, 8.1, 40.79], [-2.62, 8.1, 40.79], [-2.62, 1.42, 38.63], [-5.62, 1.42, 38.63], [-5.62, 8.1, 36.47], [-2.62, 8.1, 36.47], [-2.62, 1.42, 34.31], [-5.62, 1.42, 34.31], [-5.59, 8.09, 32.24], [-2.61, 8.15, 32.18], [-2.64, 1.37, 29.81], [-5.63, 1.4, 30.03], [-5.57, 7.77, 27.92], [-2.63, 8.11, 27.97], [-11.62, 8.1, 49.25], [-8.62, 8.1, 49.3], [-8.62, 1.42, 47.4], [-11.62, 1.42, 47.36], [-11.62, 8.1, 45.0], [-8.61, 8.1, 45.0], [-8.62, 1.42, 42.95], [-11.62, 1.42, 42.95], [-11.62, 8.1, 40.79], [-8.62, 8.1, 40.79], [-8.62, 1.42, 38.63], [-11.62, 1.42, 38.63], [-11.62, 8.1, 36.47], [-8.62, 8.1, 36.47], [-8.62, 1.42, 34.31], [-11.62, 1.42, 34.31], [-11.64, 8.07, 32.27], [-8.63, 8.11, 32.23], [-8.62, 1.38, 30.02], [-11.63, 1.45, 29.8], [-11.29, 7.51, 27.68], [-8.61, 8.1, 28.19], [-5.62, 3.65, 49.25], [-2.62, 3.65, 49.3], [-2.62, 5.87, 47.4], [-5.62, 5.87, 47.36], [-5.62, 3.65, 45.0], [-2.62, 3.65, 45.0], [-2.62, 5.87, 42.95], [-5.62, 5.87, 42.95], [-5.62, 3.65, 40.79], [-2.62, 3.65, 40.79], [-2.62, 5.87, 38.63], [-5.62, 5.87, 38.63], [-5.62, 3.65, 36.47], [-2.62, 3.65, 36.47], [-2.62, 5.87, 34.31], [-5.62, 5.87, 34.31], [-5.58, 3.55, 32.22], [-2.61, 3.66, 32.25], [-2.61, 5.85, 29.81], [-5.62, 5.84, 30.0], [-5.62, 3.56, 28.07], [-2.8, 3.78, 27.74], [-11.62, 3.65, 49.25], [-8.62, 3.65, 49.3], [-8.62, 5.87, 47.4], [-11.62, 5.87, 47.36], [-11.62, 3.65, 45.0], [-8.61, 3.65, 45.0], [-8.62, 5.87, 42.95], [-11.62, 5.87, 42.95], [-11.62, 3.65, 40.79], [-8.62, 3.65, 40.79], [-8.62, 5.87, 38.63], [-11.62, 5.87, 38.63], [-11.62, 3.65, 36.47], [-8.62, 3.65, 36.47], [-8.62, 5.87, 34.31], [-11.62, 5.87, 34.31], [-11.64, 3.51, 32.14], [-8.62, 3.65, 32.29], [-8.59, 5.8, 30.03], [-11.6, 5.65, 29.79], [-11.46, 3.46, 27.85], [-8.63, 3.69, 27.89]], "relaxed_positions_A": [[-6.0, 0.62, 6.75], [-3.99, 6.87, 6.7], [-4.0, 2.35, 7.19], [-6.0, 4.27, 7.18], [-8.0, 2.45, 9.84], [-6.0, 8.73, 9.93], [-6.0, 4.36, 9.94], [-4.0, 6.2, 10.15], [-6.0, 4.31, 12.73], [-4.0, 1.71, 12.96], [-4.0, 6.16, 12.96], [-6.0, 8.01, 13.19], [-8.0, 6.11, 15.69], [-6.0, 3.51, 15.92], [-6.0, 7.96, 15.92], [-4.0, 0.91, 16.15], [-6.0, 7.91, 18.65], [-4.0, 5.31, 18.88], [-4.0, 0.86, 18.88], [-6.0, 2.7, 19.11], [-7.98, 0.82, 21.65], [-5.99, 7.13, 22.04], [-6.0, 2.68, 21.92], [-4.02, 4.51, 22.1], [-5.97, 2.66, 24.71], [-8.04, 0.13, 25.03], [-8.09, 4.43, 24.97], [-5.94, 6.15, 25.48], [-2.0, 0.62, 6.75], [-11.99, 6.87, 6.7], [0.0, 2.35, 7.19], [-2.0, 4.27, 7.18], [-4.0, 2.45, 9.84], [-2.0, 8.73, 9.93], [-2.0, 4.36, 9.94], [-0.0, 6.2, 10.15], [-2.0, 4.31, 12.73], [0.0, 1.71, 12.96], [0.0, 6.16, 12.96], [-2.0, 8.01, 13.19], [-4.0, 6.11, 15.69], [-2.0, 3.51, 15.92], [-2.0, 7.96, 15.92], [0.0, 0.91, 16.15], [-2.0, 7.91, 18.65], [0.0, 5.31, 18.88], [0.0, 0.86, 18.88], [-2.0, 2.7, 19.11], [-4.02, 0.82, 21.64], [-2.03, 7.12, 21.76], [-2.03, 2.65, 21.79], [-11.97, 4.52, 21.91], [-1.93, 2.64, 24.45], [-3.88, 0.13, 24.94], [-3.83, 4.49, 24.82], [-1.95, 6.31, 24.82], [-10.0, 0.62, 6.75], [-7.99, 6.87, 6.7], [-8.0, 2.35, 7.19], [-10.0, 4.27, 7.18], [-12.0, 2.45, 9.84], [-10.0, 8.73, 9.93], [-10.0, 4.36, 9.94], [-8.0, 6.2, 10.15], [-10.0, 4.31, 12.73], [-8.0, 1.71, 12.96], [-8.0, 6.16, 12.96], [-10.0, 8.01, 13.19], [-12.0, 6.11, 15.69], [-10.0, 3.51, 15.92], [-10.0, 7.96, 15.92], [-8.0, 0.91, 16.15], [-10.0, 7.91, 18.65], [-8.0, 5.31, 18.88], [-8.0, 0.86, 18.88], [-10.0, 2.7, 19.11], [-12.0, 0.82, 21.6], [-9.98, 7.15, 21.92], [-9.97, 2.65, 21.84], [-8.0, 4.53, 22.22], [-10.09, 2.64, 24.55], [-0.12, 0.13, 24.76], [-0.06, 4.54, 24.48], [-10.13, 6.26, 25.22], [-5.63, 8.08, 49.19], [-2.63, 8.08, 49.24], [-2.63, 1.4, 47.34], [-5.63, 1.4, 47.3], [-5.63, 8.08, 44.95], [-2.62, 8.08, 44.95], [-2.63, 1.4, 42.9], [-5.63, 1.4, 42.9], [-5.63, 8.08, 40.73], [-2.63, 8.08, 40.73], [-2.63, 1.4, 38.57], [-5.63, 1.4, 38.57], [-5.63, 8.08, 36.41], [-2.63, 8.08, 36.41], [-2.63, 1.4, 34.25], [-5.63, 1.4, 34.25], [-5.6, 8.07, 32.18], [-2.62, 8.13, 32.12], [-2.64, 1.35, 29.77], [-5.64, 1.41, 29.96], [-5.56, 7.76, 27.88], [-2.61, 8.1, 27.92], [-11.63, 8.08, 49.19], [-8.63, 8.08, 49.24], [-8.63, 1.4, 47.34], [-11.63, 1.4, 47.3], [-11.63, 8.08, 44.95], [-8.62, 8.08, 44.95], [-8.63, 1.4, 42.9], [-11.63, 1.4, 42.9], [-11.63, 8.08, 40.73], [-8.63, 8.08, 40.73], [-8.63, 1.4, 38.57], [-11.63, 1.4, 38.57], [-11.63, 8.08, 36.41], [-8.63, 8.08, 36.41], [-8.63, 1.4, 34.25], [-11.63, 1.4, 34.25], [-11.64, 8.05, 32.21], [-8.64, 8.09, 32.16], [-8.62, 1.36, 29.97], [-11.62, 1.43, 29.77], [-11.3, 7.5, 27.68], [-8.6, 8.07, 28.13], [-5.63, 3.63, 49.19], [-2.63, 3.63, 49.24], [-2.63, 5.85, 47.34], [-5.63, 5.85, 47.3], [-5.63, 3.63, 44.95], [-2.62, 3.63, 44.95], [-2.63, 5.85, 42.9], [-5.63, 5.85, 42.9], [-5.63, 3.63, 40.73], [-2.63, 3.63, 40.73], [-2.63, 5.85, 38.57], [-5.63, 5.85, 38.57], [-5.63, 3.63, 36.41], [-2.63, 3.63, 36.41], [-2.63, 5.85, 34.25], [-5.63, 5.85, 34.25], [-5.58, 3.53, 32.16], [-2.62, 3.65, 32.18], [-2.6, 5.81, 29.75], [-5.61, 5.81, 29.93], [-5.63, 3.55, 27.95], [-2.78, 3.75, 27.66], [-11.63, 3.63, 49.19], [-8.63, 3.63, 49.24], [-8.63, 5.85, 47.34], [-11.63, 5.85, 47.3], [-11.63, 3.63, 44.95], [-8.62, 3.63, 44.95], [-8.63, 5.85, 42.9], [-11.63, 5.85, 42.9], [-11.63, 3.63, 40.73], [-8.63, 3.63, 40.73], [-8.63, 5.85, 38.57], [-11.63, 5.85, 38.57], [-11.63, 3.63, 36.41], [-8.63, 3.63, 36.41], [-8.63, 5.85, 34.25], [-11.63, 5.85, 34.25], [-11.64, 3.5, 32.11], [-8.63, 3.64, 32.22], [-8.58, 5.75, 29.96], [-11.59, 5.64, 29.78], [-11.51, 3.46, 27.83], [-8.63, 3.66, 27.79]], "largest_force_eV_per_A": 0.035}, "notes_on_the_results": {"warnings": ["Spin–orbit coupling may close or invert PbSe's gap, so its edges may be out by a few tenths of an eV.", "The comparison with measurements had no search of the whole zone, and took every spin–orbit shift from r²SCAN, so it doesn't test how the edges of PbSe are found here."]}, "run_times": ["structure search with the learned potential PET-MAD and D3 (172 atoms): 270 s on 16 vCPUs (AMD EPYC).", "r²SCAN+rVV10 potentials and edges of a bulk crystal in our DFT code, 2 runs (2 to 4 atoms): 4 to 11 s each on 16 vCPUs (AMD EPYC, Intel Xeon).", "HSE06 band edges of a bulk crystal in our DFT code (4 atoms): 19 s on 16 vCPUs (AMD EPYC).", "HSE06 band edges of a bulk crystal in our DFT code (2 atoms): 6 s on 16 vCPUs (AMD EPYC).", "r²SCAN+rVV10 relaxation of a slab in our DFT code, 3 runs (84 to 172 atoms): 89 to 703 s each on 16 vCPUs (AMD EPYC).", "r²SCAN+rVV10 single point of a slab in our DFT code, 3 runs (84 to 172 atoms): 76 to 459 s each on 16 vCPUs (AMD EPYC).", "HSE06 band edges of RbErS₂, at listed points and over the zone, in our DFT code (4 atoms): 9 s on 16 vCPUs (Intel Xeon).", "HSE06 band edges of PbSe, at listed points and over the zone, in our DFT code (2 atoms): 9 s on 16 vCPUs (Intel Xeon).", "HSE06 band edges of PbSe over the zone, without and with spin–orbit coupling, each started from r²SCAN, in our DFT code (2 atoms): 41 s on 16 vCPUs (Intel Xeon)."]}